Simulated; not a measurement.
{"material": "F-43m YPtSb(110) on P4₂/mnm SnO₂(100)", "family": "junctions of semiconductors and insulators", "design": {"substrate": "SnO2", "film": "YPtSb", "fit": 1}, "method": "One abrupt interface between two stoichiometric slabs in vacuum, at 0 K, with the film strained to the substrate. Indices are on the axes of each space group's standard setting. Each crystal was relaxed beforehand in r²SCAN+rVV10 in VASP. The learned potential PET-MAD ranked its faces and endings, and with D3 chose the arrangement, and but for magnetic metals and some other magnets set the film's thinning and inner displacements and each slab's far face, which DFT holds as they are. r²SCAN+rVV10 in our DFT code (PAW, 480 eV, dipole correction) relaxed up to 6 Å on each side of the interface, and the same atoms of each slab alone, for up to three pairs of endings. The values are those of the pair with the highest work of separation less the cost of its two cuts, which is the potential's less what the bare slabs gain in DFT. Band edges are those of the unstrained bulk crystals in HSE06, plus any spin–orbit shift from r²SCAN in VASP, lined up by the atoms' potentials in each slab's middle, and followed to the interface along any field there.", "check_against_measurements": {"summary": "The valence offsets were compared with published measurements on 103 pairs, whatever face was measured, and the conduction offsets on 40, many of them derived from measured gaps. They were 0.91 and 0.93 eV off (root mean square). Half of the valence offsets were within 0.38 eV, but 19 missed by over 1 eV, and the worst by 3.9 eV. Sorted afterwards, those with a face that is said to be made neutral by a partly filled plane, or with a warning of a field, did no better than predicting no change, and those with a gap of over 6 eV were about 1.2 eV off. The work and the dipole are unchecked. About a fifth of the library was added after this comparison: most of its magnets, ordered alloys and semimetals, every crystal of over 24 atoms, and those with Pr, Nd or a noble gas.", "properties": {"valence offset": {"bar": "missed, with a mean error in a change of 0.92 eV, against a bar of 0.35 and 1.76 for predicting no change", "least_change_taken_as_resolved": "0.95 eV"}, "conduction offset": {"bar": "missed, with a mean error in a change of 0.70 eV, against a bar of 0.35 and 1.42 for predicting no change", "least_change_taken_as_resolved": "0.95 eV"}}}, "known_limit": "Our DFT code often warns that a k-mesh, which is shifted off Γ, lacks the crystal's symmetry. For 107 bulk crystals with that warning, the HSE06 gaps were within 0.1 eV of VASP's. Its effect on the slabs is untested.", "warnings": ["Nothing tests how far the two crystals would react in time, or whether this interface could be grown. Other faces, endings or oxygen contents can give very different values."], "caution": "Some of these results are doubtful; see the notes after them.", "substrate": {"formula": "SnO2", "space_group": "P4_2/mnm", "lattice_lengths_A": [4.752, 4.752, 3.205], "face": "(100)", "cells_in_the_ending": 1, "outer_planes_before_relaxing": "O, Sn at 0.9 Å, O at 1.8 Å, O at 2.4 Å", "on_the_relaxed_bare_face": "each element's outermost atom lies at a depth of 0.0 Å for O and 1.0 Å for Sn", "hse06_gap_eV": 2.85, "r2scan_rvv10_gap_without_spin_orbit_coupling_eV": 1.75, "spin_orbit_coupling_included": true, "bare_ionisation_energy_eV": 9.29, "bare_electron_affinity_eV": 6.43}, "film": {"formula": "YPtSb", "space_group": "F-43m", "lattice_lengths_A": [6.566, 6.566, 6.566], "face": "(110)", "cells_in_the_ending": 1, "outer_planes_before_relaxing": "YPtSb, YPtSb at 2.3 Å", "on_the_relaxed_bare_face": "each element's outermost atom lies at a depth of 0.0 Å for Sb, 0.2 Å for Y and 0.3 Å for Pt", "note": "The lattice lengths are the unstrained crystal's, and the bare levels the strained film's.", "hse06_gap_eV": 0.64, "r2scan_rvv10_gap_without_spin_orbit_coupling_eV": 0.53, "spin_orbit_coupling_included": true, "bare_ionisation_energy_eV": 3.7, "bare_electron_affinity_eV": 3.05}, "fit": "1 cell of YPtSb(110) on 2 of SnO₂(100), with [1-10] along [010], in 30.5 Å² and 78 atoms; the film is strained by +2.4% and −2.4% in the plane and +0.3% along its normal", "values": {"valence_offset_eV": 3.43, "conduction_offset_eV": 1.22, "work_of_separation_J_per_m2": 1.67, "shortest_distance_across_A": 2.05, "interface_dipole_eV": -2.16, "alignment": "a broken gap (type III), with the lower conduction edge in SnO₂ and the higher valence edge in YPtSb"}, "standard_errors": {"valence_offset_eV": 0.2, "conduction_offset_eV": 0.2, "interface_dipole_eV": 0.2}, "definitions": {"valence_offset_eV": "The film's valence edge less the substrate's.", "conduction_offset_eV": "The film's conduction edge less the substrate's.", "work_of_separation_J_per_m2": "The energy to part the interface into two relaxed slabs, with the film still strained.", "shortest_distance_across_A": "The shortest distance between an atom of the substrate and one of the film.", "interface_dipole_eV": "How far joining raises the film's levels against the substrate's, from where a common vacuum level puts them.", "standard_errors": "Rough allowances for tied endings, a field in a slab, charge in r²SCAN's bands or a semimetal's gap on the k-mesh. They aren't statistical, and leave out the method's own error."}, "search": ["the learned potential PET-MAD, with D3's dispersion, relaxed 32 placings, and has a work of separation of 1.70 J/m² for this one", "SnO₂ ends, before relaxing and in one cell of its face, in O, Sn at 0.9 Å, O at 1.8 Å, O at 2.4 Å", "YPtSb ends, before relaxing and in one cell of its face, in YPtSb, YPtSb at 2.3 Å"], "other_endings": [], "bonding": "shortest distance across 2.05 Å (Sb–O, the film's atom first); contacts within 1.17 times their covalent radii and 0.7 Å of both atoms' shortest: Sb–O 3.3 per nm² at 2.05 Å, Y–O 6.6 per nm² at 2.13–2.30 Å, Pt–Sn 3.3 per nm² at 2.72 Å", "structure": {"cell_A": [[0.0, 4.752, 0.0], [-6.41, 0.0, 0.0], [0.0, 0.0, 56.0]], "symbols": "O Sn O O Sn O O Sn O O Sn O O Sn O O Sn O O Sn O O Sn O O Sn O O Sn O O Sn O O Sn O O Sn O O Sn O O Sn O O Sn O Y Pt Sb Y Pt Sb Y Pt Sb Y Pt Sb Y Pt Sb Y Pt Sb Y Pt Sb Y Pt Sb Y Pt Sb Y Pt Sb", "substrate_atoms": 48, "positions_from_the_learned_potential_A": [[-3.21, 1.73, 7.23], [-1.6, 2.32, 8.27], [-3.2, 3.43, 9.13], [-1.6, 0.97, 9.79], [-3.21, 0.01, 10.67], [-1.6, 3.82, 11.58], [-3.2, 1.45, 12.13], [-1.6, 2.38, 13.04], [-3.2, 3.3, 13.97], [-1.6, 0.92, 14.49], [-3.2, 0.0, 15.42], [-1.6, 3.83, 16.34], [-3.2, 1.45, 16.87], [-1.6, 2.38, 17.79], [-3.2, 3.3, 18.72], [-1.6, 0.92, 19.25], [-3.2, 0.0, 20.17], [-1.61, 3.82, 21.08], [-3.22, 1.4, 21.71], [-1.63, 2.36, 22.51], [-3.12, 3.38, 23.54], [-1.56, 1.02, 24.2], [-3.29, 0.2, 25.12], [-0.72, 3.74, 26.47], [-0.0, 1.73, 7.23], [-4.81, 2.32, 8.27], [-6.41, 3.43, 9.13], [-4.81, 0.97, 9.79], [-0.0, 0.01, 10.67], [-4.81, 3.82, 11.58], [-6.41, 1.45, 12.13], [-4.81, 2.38, 13.04], [0.0, 3.3, 13.97], [-4.81, 0.92, 14.49], [0.0, 0.0, 15.42], [-4.81, 3.83, 16.34], [0.0, 1.45, 16.87], [-4.81, 2.38, 17.79], [0.0, 3.3, 18.72], [-4.81, 0.92, 19.25], [0.0, 0.0, 20.17], [-4.79, 3.83, 21.11], [-6.39, 1.39, 21.71], [-4.77, 2.43, 22.58], [-0.05, 3.32, 23.32], [-4.87, 1.09, 24.13], [-0.0, 4.66, 24.74], [-4.85, 3.63, 25.48], [-1.85, 0.91, 48.66], [-0.2, 3.28, 48.49], [-5.06, 0.91, 48.77], [-5.03, 3.28, 46.34], [-3.43, 0.91, 46.36], [-1.87, 3.28, 46.34], [-1.85, 0.91, 44.02], [-0.26, 3.28, 44.02], [-5.07, 0.91, 44.02], [-5.05, 3.28, 41.7], [-3.47, 0.91, 41.7], [-1.86, 3.28, 41.7], [-1.85, 0.91, 39.37], [-0.26, 3.28, 39.37], [-5.07, 0.91, 39.37], [-5.05, 3.28, 37.04], [-3.47, 0.91, 37.04], [-1.86, 3.28, 37.04], [-1.85, 0.91, 34.71], [-0.26, 3.28, 34.71], [-5.07, 0.91, 34.71], [-5.05, 3.28, 32.38], [-3.47, 0.91, 32.38], [-1.86, 3.28, 32.38], [-1.79, 0.9, 30.14], [-0.25, 3.28, 30.03], [-5.01, 0.91, 29.99], [-5.17, 3.27, 27.55], [-3.38, 0.9, 27.77], [-2.05, 3.3, 27.97]], "relaxed_positions_A": [[-3.21, 1.73, 7.23], [-1.6, 2.32, 8.27], [-3.2, 3.43, 9.13], [-1.6, 0.97, 9.79], [-3.21, 0.01, 10.67], [-1.6, 3.82, 11.58], [-3.2, 1.45, 12.13], [-1.6, 2.38, 13.04], [-3.2, 3.3, 13.97], [-1.6, 0.92, 14.49], [-3.2, 0.0, 15.42], [-1.6, 3.83, 16.34], [-3.2, 1.45, 16.87], [-1.6, 2.38, 17.79], [-3.2, 3.3, 18.72], [-1.6, 0.92, 19.25], [-3.2, 0.0, 20.17], [-1.61, 3.8, 21.05], [-3.22, 1.41, 21.68], [-1.62, 2.36, 22.52], [-3.13, 3.37, 23.51], [-1.57, 0.99, 24.18], [-3.32, 0.24, 25.14], [-0.73, 3.58, 26.42], [-0.0, 1.73, 7.23], [-4.81, 2.32, 8.27], [-6.41, 3.43, 9.13], [-4.81, 0.97, 9.79], [-0.0, 0.01, 10.67], [-4.81, 3.82, 11.58], [-6.41, 1.45, 12.13], [-4.81, 2.38, 13.04], [0.0, 3.3, 13.97], [-4.81, 0.92, 14.49], [0.0, 0.0, 15.42], [-4.81, 3.83, 16.34], [0.0, 1.45, 16.87], [-4.81, 2.38, 17.79], [0.0, 3.3, 18.72], [-4.81, 0.92, 19.25], [0.0, 0.0, 20.17], [-4.8, 3.82, 21.08], [-6.4, 1.41, 21.67], [-4.77, 2.44, 22.58], [-0.05, 3.35, 23.31], [-4.89, 1.06, 24.08], [-0.01, 4.64, 24.79], [-4.83, 3.61, 25.47], [-1.81, 0.87, 48.66], [-0.17, 3.24, 48.5], [-5.03, 0.87, 48.77], [-5.0, 3.24, 46.35], [-3.4, 0.87, 46.36], [-1.84, 3.24, 46.35], [-1.82, 0.87, 44.03], [-0.23, 3.24, 44.03], [-5.04, 0.87, 44.03], [-5.02, 3.24, 41.7], [-3.44, 0.87, 41.7], [-1.83, 3.24, 41.7], [-1.82, 0.87, 39.37], [-0.23, 3.24, 39.37], [-5.04, 0.87, 39.37], [-5.02, 3.24, 37.04], [-3.44, 0.87, 37.04], [-1.83, 3.24, 37.04], [-1.82, 0.87, 34.72], [-0.23, 3.24, 34.72], [-5.04, 0.87, 34.72], [-5.02, 3.24, 32.39], [-3.44, 0.87, 32.39], [-1.83, 3.24, 32.39], [-1.77, 0.87, 30.11], [-0.24, 3.25, 30.06], [-5.02, 0.86, 30.0], [-5.17, 3.2, 27.54], [-3.4, 0.85, 27.79], [-2.02, 3.26, 27.97]], "largest_force_eV_per_A": 0.016}, "notes_on_the_results": {"warnings": ["The slab of SnO₂ carries a field, by which its levels are put 0.14 eV lower at the interface than in its middle. The values are less sure for that.", "In r²SCAN's narrower gaps the two crystals' bands overlap, so charge that passes between them may make the offsets too small.", "The crystals have begun to react or mix, and the values include that. These atoms have lost at least half of their shortest bonds to their own crystal, and are bonded to the other: 1 O of SnO₂ (from Sn to Sb)."]}, "run_times": ["structure search with the learned potential PET-MAD and D3 (78 atoms): 185 s on 16 vCPUs (AMD EPYC).", "r²SCAN+rVV10 potentials and edges of a bulk crystal in our DFT code, 2 runs (3 to 6 atoms): 6 s each on 16 vCPUs (AMD EPYC, Intel Xeon).", "HSE06 band edges of a bulk crystal in our DFT code, 2 runs (3 to 6 atoms): 5 to 9 s each on 16 vCPUs (AMD EPYC).", "r²SCAN+rVV10 relaxation of a slab in our DFT code, 3 runs (30 to 78 atoms): 50 to 177 s each on 16 vCPUs (AMD EPYC).", "r²SCAN+rVV10 single point of a slab in our DFT code, 3 runs (30 to 78 atoms): 28 to 165 s each on 16 vCPUs (AMD EPYC)."]}